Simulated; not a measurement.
{"series": "H in conducting borides, oxides and phosphides, at vacancies", "what_changes": "the host", "about": "These values are gathered from the members' own records, and the series may have further members that aren't given here. A pair of members is compared in the methods that have both. The methods disagree on it if two put it in opposite orders, each by more than any stated margin, and it's otherwise too close to tell if one is within that margin. Signs are counted likewise. A percentage is null where the mean size is within the margin. Agreement between methods doesn't show that they're right.", "quantities": [{"quantity": "the static solution energy from the guest's element, with the removed atom going to its own pure element, in eV", "methods_and_checks": ["The guest's element is taken as H₂ gas. Calculated in VASP, in an ideal crystal, at r²SCAN's structures, which began from learned potentials' searches. The other methods are single points. We found no sound measurement for this sort of guest and host, so these values are unchecked."], "members": [{"member": "TiB₂ (B site)", "r²SCAN": 3.05, "r²SCAN+rVV10": 3.05, "PBEsol": 2.95, "RPBE": 3.03}, {"member": "TiB₂ (Ti site)", "r²SCAN": 5.55, "r²SCAN+rVV10": 5.63, "PBEsol": 5.68, "RPBE": 5.4}, {"member": "ZrB₂ (B site)", "r²SCAN": 2.77, "r²SCAN+rVV10": 2.79, "PBEsol": 2.73, "RPBE": 2.78}, {"member": "ZrB₂ (Zr site)", "r²SCAN": 5.48, "r²SCAN+rVV10": 5.61, "PBEsol": 5.69, "RPBE": 5.35}, {"member": "NbB₂ (B site)", "note": "Its own record lists a doubt.", "r²SCAN": 0.99, "r²SCAN+rVV10": 1.0, "PBEsol": 0.94, "RPBE": 1.1}, {"member": "NbB₂ (Nb site)", "note": "Its own record lists a doubt.", "r²SCAN": 2.62, "r²SCAN+rVV10": 2.73, "PBEsol": 2.85, "RPBE": 2.67}, {"member": "MoP (Mo site)", "r²SCAN": 2.31, "r²SCAN+rVV10": 2.38, "PBEsol": 2.29, "RPBE": 2.28}, {"member": "MoP (P site)", "r²SCAN": 2.9, "r²SCAN+rVV10": 2.96, "PBEsol": 2.72, "RPBE": 2.67}, {"member": "RuO₂ (O site)", "note": "Its own record lists a doubt.", "r²SCAN": 2.6, "r²SCAN+rVV10": 2.7, "PBEsol": 2.52, "RPBE": 2.22}, {"member": "RuO₂ (Ru site)", "note": "Its own record lists a doubt.", "r²SCAN": 2.22, "r²SCAN+rVV10": 2.32, "PBEsol": 1.63, "RPBE": 1.25}, {"member": "HfB₂ (B site)", "r²SCAN": 2.68, "r²SCAN+rVV10": 2.7, "PBEsol": 2.61, "RPBE": 2.64}, {"member": "HfB₂ (Hf site)", "r²SCAN": 5.16, "r²SCAN+rVV10": 5.31, "PBEsol": 5.31, "RPBE": 4.94}, {"member": "TaB₂ (B site)", "note": "Its own record lists a doubt.", "r²SCAN": 0.47, "r²SCAN+rVV10": 0.47, "PBEsol": 0.48, "RPBE": 0.63}, {"member": "TaB₂ (Ta site)", "note": "Its own record lists a doubt.", "r²SCAN": 1.64, "r²SCAN+rVV10": 1.75, "PBEsol": 1.94, "RPBE": 1.71}, {"member": "IrO₂ (Ir site)", "r²SCAN": 2.04, "r²SCAN+rVV10": 2.08, "PBEsol": 1.3, "RPBE": 0.97}, {"member": "IrO₂ (O site)", "r²SCAN": 2.8, "r²SCAN+rVV10": 2.89, "PBEsol": 2.8, "RPBE": 2.46}], "agreement": {"margin": 0.03, "all methods": {"on_each_member's_sign": {"agree": 16, "disagree": 0}, "on_each_pair's_order": {"agree": 104, "disagree": 12, "too_close_to_tell": 4}}, "r²SCAN+rVV10 against r²SCAN": {"on_each_member's_sign": {"agree": 16, "disagree": 0}, "on_each_pair's_order": {"agree": 115, "disagree": 0, "too_close_to_tell": 5}, "mean_difference": 0.0681, "mean_absolute_difference_as_percent_of_the_mean_size": 2.4, "mean_absolute_difference_in_changes_between_members_as_percent_of_their_mean_size": 3.6}, "PBEsol against r²SCAN": {"on_each_member's_sign": {"agree": 16, "disagree": 0}, "on_each_pair's_order": {"agree": 109, "disagree": 7, "too_close_to_tell": 4}, "mean_difference": -0.0525, "mean_absolute_difference_as_percent_of_the_mean_size": 6.4, "mean_absolute_difference_in_changes_between_members_as_percent_of_their_mean_size": 18.3}, "RPBE against r²SCAN": {"on_each_member's_sign": {"agree": 16, "disagree": 0}, "on_each_pair's_order": {"agree": 108, "disagree": 7, "too_close_to_tell": 5}, "mean_difference": -0.199, "mean_absolute_difference_as_percent_of_the_mean_size": 8.8, "mean_absolute_difference_in_changes_between_members_as_percent_of_their_mean_size": 23.2}}}, {"quantity": "the static binding energy of an interstitial guest to the vacancy, positive where they attract, in eV", "methods_and_checks": ["Calculated in VASP, in an ideal crystal, at r²SCAN's structures, which began from learned potentials' searches. The other methods are single points. We found no sound measurement for this sort of guest and host, so these values are unchecked."], "members": [{"member": "TiB₂ (B site)", "r²SCAN": 1.74, "r²SCAN+rVV10": 1.74, "PBEsol": 1.67, "RPBE": 1.66}, {"member": "TiB₂ (Ti site)", "r²SCAN": 1.17, "r²SCAN+rVV10": 1.18, "PBEsol": 1.18, "RPBE": 1.13}, {"member": "ZrB₂ (B site)", "r²SCAN": 1.88, "r²SCAN+rVV10": 1.89, "PBEsol": 1.84, "RPBE": 1.82}, {"member": "ZrB₂ (Zr site)", "r²SCAN": 1.17, "r²SCAN+rVV10": 1.18, "PBEsol": 1.21, "RPBE": 1.17}, {"member": "NbB₂ (B site)", "note": "Its own record lists a doubt.", "r²SCAN": 1.55, "r²SCAN+rVV10": 1.55, "PBEsol": 1.53, "RPBE": 1.5}, {"member": "NbB₂ (Nb site)", "note": "Its own record lists a doubt.", "r²SCAN": 1.08, "r²SCAN+rVV10": 1.09, "PBEsol": 1.11, "RPBE": 1.07}, {"member": "MoP (Mo site)", "r²SCAN": 0.5, "r²SCAN+rVV10": 0.5, "PBEsol": 0.5, "RPBE": 0.49}, {"member": "MoP (P site)", "r²SCAN": 0.79, "r²SCAN+rVV10": 0.82, "PBEsol": 0.85, "RPBE": 0.77}, {"member": "RuO₂ (O site)", "note": "Its own record lists a doubt.", "r²SCAN": 1.11, "r²SCAN+rVV10": 1.19, "PBEsol": 1.2, "RPBE": 0.93}, {"member": "RuO₂ (Ru site)", "note": "Its own record lists a doubt.", "r²SCAN": 1.33, "r²SCAN+rVV10": 1.38, "PBEsol": 1.24, "RPBE": 1.06}, {"member": "HfB₂ (B site)", "r²SCAN": 1.93, "r²SCAN+rVV10": 1.94, "PBEsol": 1.92, "RPBE": 1.88}, {"member": "HfB₂ (Hf site)", "r²SCAN": 1.24, "r²SCAN+rVV10": 1.25, "PBEsol": 1.28, "RPBE": 1.23}, {"member": "TaB₂ (B site)", "note": "Its own record lists a doubt.", "r²SCAN": 1.59, "r²SCAN+rVV10": 1.6, "PBEsol": 1.59, "RPBE": 1.52}, {"member": "TaB₂ (Ta site)", "note": "Its own record lists a doubt.", "r²SCAN": 1.1, "r²SCAN+rVV10": 1.11, "PBEsol": 1.15, "RPBE": 1.07}, {"member": "IrO₂ (Ir site)", "r²SCAN": 1.88, "r²SCAN+rVV10": 1.92, "PBEsol": 1.83, "RPBE": 1.59}, {"member": "IrO₂ (O site)", "r²SCAN": 0.83, "r²SCAN+rVV10": 0.83, "PBEsol": 0.79, "RPBE": 0.71}], "agreement": {"margin": 0.03, "all methods": {"on_each_member's_sign": {"agree": 16, "disagree": 0}, "on_each_pair's_order": {"agree": 103, "disagree": 7, "too_close_to_tell": 10}}, "r²SCAN+rVV10 against r²SCAN": {"on_each_member's_sign": {"agree": 16, "disagree": 0}, "on_each_pair's_order": {"agree": 111, "disagree": 0, "too_close_to_tell": 9}, "mean_difference": 0.0175, "mean_absolute_difference_as_percent_of_the_mean_size": 1.3, "mean_absolute_difference_in_changes_between_members_as_percent_of_their_mean_size": 4.3}, "PBEsol against r²SCAN": {"on_each_member's_sign": {"agree": 16, "disagree": 0}, "on_each_pair's_order": {"agree": 109, "disagree": 2, "too_close_to_tell": 9}, "mean_difference": 0.0, "mean_absolute_difference_as_percent_of_the_mean_size": 3.1, "mean_absolute_difference_in_changes_between_members_as_percent_of_their_mean_size": 11.9}, "RPBE against r²SCAN": {"on_each_member's_sign": {"agree": 16, "disagree": 0}, "on_each_pair's_order": {"agree": 107, "disagree": 5, "too_close_to_tell": 8}, "mean_difference": -0.0806, "mean_absolute_difference_as_percent_of_the_mean_size": 6.2, "mean_absolute_difference_in_changes_between_members_as_percent_of_their_mean_size": 19.0}}}]}